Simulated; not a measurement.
{"formula": "LaAu2InGe", "space_group": "P4/nmm", "property": "plasma frequency and Fermi velocity", "method": {"name": "r²SCAN", "program": "The DFT code and BoltzTraP2 26.3.1", "known_error": "In our tests on 28 metals, its plasma frequencies missed the measured ones by 13% in the median and were mostly too high, most of all in the magnets Fe and FeSn, at 1.7 and 2.6 times the measured."}, "notes": ["BoltzTraP2 interpolated the bands from 594 irreducible k-points. The sums over the Fermi surface are at 300 K, without spin–orbit coupling. The plasma frequency is Drude's, unscreened. All electrons are taken to have one mean free path λ, which isn't calculated. Correlations that make electrons heavier are left out."], "structure": {"origin_choice": 2, "cell": {"a": 4.467, "c": 11.194}, "sites": [["La", "2c", 0.25, 0.25, 0.2265], ["Au", "2a", 0.75, 0.25, 0], ["Au", "2c", 0.25, 0.25, 0.6499], ["In", "2b", 0.75, 0.25, 0.5], ["Ge", "2c", 0.25, 0.25, 0.8721]], "relaxed_in": "r²SCAN", "starting_structure": "a guess, made by putting other elements into another crystal's structure, and relaxing or resizing it with learned potentials"}, "values": {"plasma_frequency_eV": 4.79, "rms_fermi_velocity_1e5_m_per_s": 7.61, "resistivity_times_mean_free_path_1e-16_ohm_m2": 17.5, "lowest_plasma_frequency_eV": 4.61, "highest_plasma_frequency_eV": 4.87, "resistivity_times_mean_free_path_along_best_axis_1e-16_ohm_m2": 16.4, "resistivity_times_mean_free_path_along_worst_axis_1e-16_ohm_m2": 20.3}, "ground_state": {"method": "r²SCAN", "program": "dft", "energy_above_hull_meV_per_atom": 0, "magnetic_order": "none"}, "notes_on_the_results": {"notes": ["The plasma frequency is 4.87 eV in the ab plane and 4.61 along c, with a root mean square of 4.79. On their own k-mesh, these sums have 0.34 states per eV and atom at the Fermi level.", "The resistivity times λ is 16.4 × 10⁻¹⁶ Ω m² in the ab plane and 20.3 along c, with a harmonic mean of 17.5."]}, "run_times": {"this_property": ["r²SCAN single point with band energies (10 atoms, 196 k-points, bands at 50 k-points): 18 s on 4 vCPUs (AMD EPYC).", "r²SCAN single point with band energies, 6 runs (10 atoms, 196 k-points): from 11 s (bands at 105 k-points) to 28 s (bands at 320 k-points) on 16 vCPUs (AMD EPYC), summing to 2.0 min.", "BoltzTraP2, band interpolation and Boltzmann transport, 4 runs (10 atoms): from 7 s (5 bands, 50 irreducible k-points) to 15 s (6 bands, 594 irreducible k-points) on 4 vCPUs, summing to 39 s.", "Together these used 37 vCPU-minutes."]}}